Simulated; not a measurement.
{"title": "Diffusion of Cl through Nb₂N, as an interstitial", "series": ["Cl in conducting nitrides, between the sites", "Light impurities in Nb₂N, between the sites"], "method": "Plane-wave PAW DFT in VASP 6.6.1, in a neutral periodic cell of the ideal crystal, of fixed size, with no spin–orbit coupling. The supercells have no spin, though PBEsol tested the guest's main structures for a moment. The learned potentials PET-OMat-S 1.0 and PET-MAD-S 1.6 proposed structures and shaped the optimiser's steps, and give none of the values. r²SCAN relaxed them with quicker settings: a coarse 2×2×2 k-mesh, a smearing of 0.2 eV, a cutoff of 400 eV, and softer PAW datasets, some with fewer semicore shells. Those also gave the guest's force constants, by central differences with the host held still. Its final energies are single points at 500 eV, with the recommended or harder datasets, on a 5×5×5 mesh in the coarse mesh's density (Harris's energy), extrapolated from a smearing of 0.1 eV to none. For those each structure was given any symmetry that it had within 0.1 Å, and stretched to those datasets' lattice, which was relaxed at 800 eV. r²SCAN+rVV10, PBEsol and RPBE gave single points at those structures on the coarse mesh, stretched to each one's own lattice (for r²SCAN+rVV10 only to first order, by the pressure), and take r²SCAN's correction for the mesh and its force constants. Each relaxed its own gases and elements.", "search": "Between them the potentials found 44 forms and tried 135 paths. r²SCAN's runs on those that could matter numbered 56 for single points, 4 for relaxations and 5 for searches for saddles. Each new saddle that converged was followed down to its ends. Twenty random cases were searched again, harder and from another seed but with the same potentials. They gave no path that was over 0.02 eV (1%) lower. The guest may push out a host atom that stays near, but the crystal has no other defect. In a real film, grain boundaries are often much faster than the lattice.", "definitions": "A migration barrier is the highest saddle of the lowest path found on which the guest can travel without end in those directions, over its lowest form. Directions are on the conventional cell's three axes. The diffusivity is a lone interstitial's, from harmonic transition-state theory for each hop found, summed over the crystal's network of them. It counts only the guest's own vibrations, and leaves out the host's, tunnelling, recrossing, expansion, melting and changes of phase. The theory fails where a barrier is under a few kT, and an error of 0.1 eV is 0.75 decades at 400 °C. The activation energy and D₀ are those of the tangent to ln D against 1/kT. The permeability is the interstitials' steady flux times a film's thickness, with 1 bar of each named gas on one side and no guest on the other. It assumes a dilute solution, surfaces in equilibrium with the gases, and that no compound of the guest forms, so under a reactive gas it's only a coefficient, to be scaled down to the guest's real activity. A relaxation volume is the defect's swelling of the crystal at a fixed shape: the rise in the cell's pressure times its volume, over the bulk modulus for an even scaling of the perfect crystal. A free crystal's can differ much where the crystal is anisotropic or its atoms shift under pressure, and a small one even in sign. The strain energy is roughly what the even swelling would release, and hasn't been taken off.", "known_errors": "We found no sound measurement for this sort of guest and host, so these values are unchecked. In tests, a still finer mesh moved barriers by up to 0.04 eV (3%) in eight cases, harder datasets at 600 eV by up to 0.01 eV (1%) in six, and a self-consistent density by as much in five. The fine mesh's own correction can be 0.2 eV (about 10%), so the path that the coarse one chose may not be quite the lowest. The cell's size wasn't tested. Relaxation volumes come from the coarse mesh, and were up to 12% off for five interstitials, and probably about 20% for copper's vacancy, though one doubtful test gave 50%. A hop that seemed to lie well under the highest had only one single point, which can miss its top.", "doubts": ["Some of these results are doubtful; see the notes after them."], "host": {"name": "Nb₂N", "structure": "ε-Fe₂N type, a hexagonal metal with half its octahedral holes filled", "space_group": "P-31m (162)", "r²SCAN lattice constants, Å": [5.302, 5.302, 4.974], "r²SCAN bulk modulus, under a uniform stretch with no relaxation, GPa": 272, "supercell": "108 sites, about 12 Å or more from their images", "formation energy, eV per atom": {"r²SCAN": -1.06, "r²SCAN+rVV10": -1.11, "PBEsol": -1.08, "RPBE": -0.82}, "r²SCAN mean Bader charges, e": {"Nb": 0.87, "N": -1.75}}, "traps": "In r²SCAN, the N vacancy binds this guest by 2.29 eV. In r²SCAN, the Nb vacancy binds this guest by 3.79 eV. With vacancies in equilibrium, r²SCAN has at most about 10^-7 of the guests as interstitials at 400 °C. So a measured diffusivity would be that much lower, unless the guest moves faster with vacancies, which wasn't calculated. Such traps lower the effective diffusivity, but not the steady permeation by interstitials.", "values": {"migration barrier within the (0 0 1) plane, eV": {"note": "In PBEsol and RPBE this barrier is an estimate, as the highest hop there has no final energy. That hop keeps its height, with the quicker settings, relative to the nearest saddle in energy that has one.", "static": {"r²SCAN": 0.97, "r²SCAN+rVV10": 0.98, "PBEsol": 1.26, "RPBE": 1.0}, "with zero-point energies": {"r²SCAN": 0.96, "r²SCAN+rVV10": 0.96, "PBEsol": 1.24, "RPBE": 0.98}}, "migration barrier in all three dimensions, eV": {"static": {"r²SCAN": 2.69, "r²SCAN+rVV10": 2.78, "PBEsol": 3.09, "RPBE": 2.55}, "with zero-point energies": {"r²SCAN": 2.68, "r²SCAN+rVV10": 2.77, "PBEsol": 3.09, "RPBE": 2.55}}, "agreement": "r²SCAN, r²SCAN+rVV10, PBEsol and RPBE put the lowest static barrier from 0.97 to 1.26 eV, a spread of 30% of r²SCAN's value.", "diffusivity in the fastest direction": {"direction, in r²SCAN at 400 °C": "within the (0 0 1) plane", "log₁₀ D, with D in m²/s": {"100 °C": {"r²SCAN": -20.3, "r²SCAN+rVV10": -20.3, "PBEsol": -24.0, "RPBE": -20.6}, "400 °C": {"r²SCAN": -14.5, "r²SCAN+rVV10": -14.5, "PBEsol": -16.5, "RPBE": -14.7}, "800 °C": {"r²SCAN": -11.8, "r²SCAN+rVV10": -11.9, "PBEsol": -13.1, "RPBE": -11.9}}, "activation energy at 400 °C, eV": {"r²SCAN": 0.96, "r²SCAN+rVV10": 0.96, "PBEsol": 1.24, "RPBE": 0.98}, "log₁₀ D₀ at 400 °C, with D₀ in m²/s": {"r²SCAN": -7.3, "r²SCAN+rVV10": -7.3, "PBEsol": -7.3, "RPBE": -7.3}}, "diffusivity in the slowest direction": {"direction, in r²SCAN at 400 °C": "along [0 0 1]", "log₁₀ D, with D in m²/s": {"100 °C": {"r²SCAN": -42.9, "r²SCAN+rVV10": -44.0, "PBEsol": -48.3, "RPBE": -41.1}, "400 °C": {"r²SCAN": -26.8, "r²SCAN+rVV10": -27.4, "PBEsol": -29.7, "RPBE": -25.8}, "800 °C": {"r²SCAN": -19.3, "r²SCAN+rVV10": -19.7, "PBEsol": -21.1, "RPBE": -18.7}}, "activation energy at 400 °C, eV": {"r²SCAN": 2.68, "r²SCAN+rVV10": 2.76, "PBEsol": 3.08, "RPBE": 2.54}, "log₁₀ D₀ at 400 °C, with D₀ in m²/s": {"r²SCAN": -6.7, "r²SCAN+rVV10": -6.7, "PBEsol": -6.7, "RPBE": -6.7}}, "log₁₀ of the permeability in the fastest direction, in atoms m⁻¹ s⁻¹": {"under Cl₂": {"100 °C": {"r²SCAN": -46.5, "r²SCAN+rVV10": -44.2, "PBEsol": -46.7, "RPBE": -53.5}, "400 °C": {"r²SCAN": -18.3, "r²SCAN+rVV10": -17.1, "PBEsol": -18.4, "RPBE": -22.2}, "800 °C": {"r²SCAN": -5.2, "r²SCAN+rVV10": -4.4, "PBEsol": -5.3, "RPBE": -7.7}}, "under HCl and H₂": {"100 °C": {"r²SCAN": -59.8, "r²SCAN+rVV10": -57.4, "PBEsol": -59.4, "RPBE": -66.0}, "400 °C": {"r²SCAN": -25.9, "r²SCAN+rVV10": -24.6, "PBEsol": -25.7, "RPBE": -29.3}, "800 °C": {"r²SCAN": -10.1, "r²SCAN+rVV10": -9.3, "PBEsol": -10.0, "RPBE": -12.2}}}}, "the lowest form, in r²SCAN": {"form": "The guest is on a site of N, 0.23 Å from its centre. An atom of N (2.7 Å from the guest) lies off the sites, or shares one.", "guest's nearest atoms' distances, Å": {"Nb": [2.34, 2.34, 2.34, 2.41, 2.41, 2.41], "N": [2.71]}, "guest's Bader charge, e": -1.14, "guest's Bader volume, Å³": 14.3, "quanta of the guest's vibrations, meV": [43, 43, 45], "relaxation volume, Å³": 14.6, "strain energy of the fixed cell, eV": 0.12, "atoms around the guest (x y z from it, Å)": "Nb 2.01 -0.09 -1.21; Nb -0.92 1.78 -1.21; Nb -1.08 -1.69 -1.21; Nb 0.89 1.64 1.53; Nb -1.87 -0.04 1.53; Nb 0.97 -1.59 1.53; N 0.00 0.00 2.71; N 2.68 -1.57 0.22; N 0.02 3.11 0.22; N -2.70 -1.54 0.22"}, "the highest saddle for travel within the (0 0 1) plane, in r²SCAN": {"on a hop in which": "the guest moves 1.24 Å", "form": "The guest lies 1.66 Å from the nearest site, which is one of Nb.", "guest's nearest atoms' distances, Å": {"Nb": [2.29, 2.29, 2.46, 2.46, 2.92, 2.92], "N": [2.73, 2.73, 2.81, 2.81]}, "guest's Bader charge, e": -0.92, "guest's Bader volume, Å³": 14.8, "quanta of the guest's vibrations across the path, meV": [37, 61], "relaxation volume, Å³": 15.1, "strain energy of the fixed cell, eV": 0.13, "atoms around the guest (x y z from it, Å)": "Nb 1.40 0.71 -1.67; Nb -1.40 0.71 1.67; Nb 1.86 -0.92 1.32; Nb -1.86 -0.92 -1.32; N 0.02 -0.91 -2.58; N -0.02 -0.91 2.58; N 2.73 0.65 0.05; N -2.73 0.65 -0.05; Nb -0.87 -2.45 1.32; Nb 0.87 -2.45 -1.32; Nb -1.77 2.20 -1.22; Nb 1.77 2.20 1.22; N 0.02 2.19 -2.52; N -0.02 2.19 2.52"}, "the highest saddle for travel in all three dimensions, in r²SCAN": {"on a hop in which": "the guest moves 3.55 Å", "form": "The guest lies 1.72 Å from the nearest site, which is one of Nb.", "guest's nearest atoms' distances, Å": {"Nb": [2.3, 2.3, 2.32, 2.47, 2.64], "N": [2.41, 2.44, 2.44]}, "guest's Bader charge, e": -0.78, "guest's Bader volume, Å³": 13.9, "quanta of the guest's vibrations across the path, meV": [54, 60], "relaxation volume, Å³": 21.7, "strain energy of the fixed cell, eV": 0.27, "atoms around the guest (x y z from it, Å)": "Nb -1.14 1.95 0.49; Nb -1.14 -1.95 0.49; Nb 2.31 0.00 -0.08; N -1.81 0.00 1.58; N 1.30 -1.60 -1.31; N 1.30 1.60 -1.31; Nb 0.29 0.00 -2.46; Nb 0.13 0.00 2.63; Nb -3.49 0.00 0.20"}, "path": {"about": "These hops can be repeated without end, with any steps between forms that differ by under 0.35 Å, which are taken to have no barrier and aren't listed. Energies here are r²SCAN's with the quicker settings, which can be 0.1 eV or more off, over form A, which is the lowest. A form with no energy wasn't fully relaxed in DFT, and its shape may be a learned potential's. A is in none of these hops, so the barrier includes their forms' height over it, and reaching them from A may cost more.", "forms": {"A": {"energy, eV": 0.0, "form": "The guest is on a site of N, 0.23 Å from its centre. An atom of N (2.7 Å from the guest) lies off the sites, or shares one.", "guest's nearest atoms' distances, Å": {"Nb": [2.34, 2.34, 2.34, 2.41, 2.41, 2.41], "N": [2.71]}}, "B": {"energy, eV": 0.27, "form": "The guest lies 2.17 Å from the nearest site, which is one of Nb.", "guest's nearest atoms' distances, Å": {"Nb": [2.37, 2.37, 2.37, 2.37, 2.37, 2.37], "N": [2.67, 2.67, 3.06, 3.06, 3.06]}}, "C": {"energy, eV": null, "form": "The guest lies 1.55 Å from the nearest site, which is one of Nb. Sites with no atom of their own within 0.7 Å: Nb (1.6 Å from the guest), Nb (1.6 Å from the guest). An atom of Nb (2.3 Å from the guest) lies off the sites, or shares one. An atom of Nb (2.3 Å from the guest) lies off the sites, or shares one.", "guest's nearest atoms' distances, Å": {"Nb": [2.27, 2.27, 2.55, 2.55, 2.86, 2.86], "N": [2.78, 2.78, 2.81, 2.82]}}}, "hops": [{"from": "B", "to": "C", "in which": "the guest moves 1.24 Å", "top, eV": 0.81}, {"from": "C", "to": "C", "in which": "the guest moves 0.6 Å", "top, eV": 0.79}, {"from": "C", "to": "B", "in which": "the guest moves 1.24 Å", "top, eV": 0.81}]}, "notes_on_the_results": {"doubts": ["This crystal has empty places, and in the lowest interstitial at least one of its atoms has left its own site, which may take a high barrier. The values assume that such an atom stays near, though it may go off altogether and leave the guest with a vacancy. By the quicker settings, the guest in the undisturbed crystal lies about 0.3 eV higher, and would have a higher solution energy, a stronger binding to vacancies and perhaps a lower barrier, by up to that much.", "The fixed cell holds 0.27 eV of strain with the highest saddle of a further direction, and in a larger one its energy would probably be lower by half of that or more."]}, "run_times": ["a perfect crystal, relaxed in r²SCAN in VASP, 3 runs (1 to 9 atoms): 56 to 1,319 s each on 32 vCPUs (AMD EPYC, Intel Xeon).", "a perfect crystal, relaxed in PBEsol in VASP, 2 runs (1 to 9 atoms): 43 to 867 s each on 32 vCPUs (AMD EPYC).", "a perfect crystal, relaxed in RPBE in VASP, 2 runs (1 to 9 atoms): 41 to 990 s each on 32 vCPUs (AMD EPYC).", "a perfect crystal, relaxed in r²SCAN+rVV10 in VASP, 2 runs (1 to 9 atoms): 102 to 2,214 s each on 32 vCPUs (AMD EPYC, Intel Xeon).", "a reference gas, relaxed in r²SCAN in VASP, with its vibrations, 4 runs (2 atoms): 197 to 351 s each on 16 vCPUs (AMD EPYC).", "a reference gas, relaxed in PBEsol in VASP, with its vibrations, 4 runs (2 atoms): 118 to 195 s each on 16 vCPUs (AMD EPYC).", "a reference gas, relaxed in RPBE in VASP, with its vibrations, 4 runs (2 atoms): 90 to 185 s each on 16 vCPUs (AMD EPYC).", "a reference gas, relaxed in r²SCAN+rVV10 in VASP, with its vibrations, 4 runs (2 atoms): 550 to 1,448 s each on 16 vCPUs (AMD EPYC).", "single points in r²SCAN and r²SCAN+rVV10 in VASP, with Bader charges by critic2, and r²SCAN's levels on the fine mesh, 7 runs (108 to 109 atoms): 5,874 to 13,282 s each on 32 vCPUs (AMD EPYC, Intel Xeon).", "a PBEsol single point in VASP, on the coarse mesh, 7 runs (108 to 109 atoms): 752 to 1,048 s each on 16 vCPUs (AMD EPYC, Intel Xeon).", "a RPBE single point in VASP, on the coarse mesh, 7 runs (108 to 109 atoms): 891 to 1,315 s each on 16 vCPUs (AMD EPYC).", "a search for forms and paths with the learned potential PET-OMat-S 1.0, which only proposes structures (109 atoms): 1,073 s on 8 vCPUs (AMD EPYC).", "a search for forms and paths with the learned potential PET-MAD-S 1.6, which only proposes structures (109 atoms): 1,147 s on 8 vCPUs (AMD EPYC).", "the choice of the next runs, with any further paths from the learned potential PET-OMat-S 1.0, 8 runs: 2 to 34 s each on 4 vCPUs (AMD EPYC, Intel Xeon).", "a r²SCAN single point in VASP, to screen a proposed structure, 56 runs (109 atoms): 615 to 2,158 s each on 16 vCPUs (AMD EPYC, Intel Xeon).", "a r²SCAN relaxation in VASP, with the guest's force constants, 4 runs (109 atoms): 2,066 to 3,555 s each on 32 vCPUs (AMD EPYC).", "a r²SCAN search for a saddle in VASP, with the guest's force constants and a descent to its ends, 5 runs (109 atoms): 3,100 to 14,599 s each on 32 vCPUs (AMD EPYC, Intel Xeon).", "PBEsol single points in VASP, with and without spin, 2 runs (109 atoms): 1,558 to 2,074 s each on 16 vCPUs (AMD EPYC)."]}